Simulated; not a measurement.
{"property": "nucleation of a metal on a surface: a small cluster, flat against heaped", "metal": "Ag", "atoms": 4, "substrate": "Ta(110)", "series": ["Ag clusters on Ta(110), by the number of atoms", "Clusters of 4 atoms on Ta(110), by the metal", "Clusters of 4 Ag atoms, by the substrate"], "slab": "The slab was cut from the bulk crystal, and its lowest 48 atoms are held. Its cell has 96 atoms.", "method": "Plane-wave PAW DFT, with a dipole correction, a 3×3 k-mesh and 0.15 eV of Gaussian smearing, from which the energies are extrapolated to none. r²SCAN+rVV10 (cutoff 450 eV) chose the structures. RPBE (420 eV) and PBEsol (420 eV) relaxed those again wherever they give a value, with no wider search. Each of these has its own lattice constant. In the DFT code each final energy had a search for lower electronic states with collinear spins, which doesn't try every magnetic order. There is no spin–orbit, zero-point or thermal term, and no vibrations were calculated. The free atom is in each method's lowest state, which needn't be the real atom's.", "search": "The learned potentials PET-MAD-S v1.6.0 and PET-OMat-S v1.0.0 (with D3) relaxed 200 random, grown and altered starts, and any that split or came within 4.3 Å of its periodic image was dropped. r²SCAN+rVV10 at 450 eV on a 2×2 k-mesh shifted off Γ began to relax 12 of their low structures, and went on with 5, of which 2 had the full settings. A potential also chose some of the relaxations' steps, but every structure here ends on DFT's own forces (at most 0.06 eV/Å, or 0.08 in the other relaxed methods).", "definitions": "A cluster is heaped if an atom sits on top of others, or stands over 1.2 Å above one and clearly further from the slab, so an upright one counts. Any other is called flat, and can be tilted, puckered or even three-dimensional. Either may be a saddle. One under which a bond of the slab has parted counts apart, as reacted. Reactions, alloying and defects weren't searched for. But for their difference, the energies are of the lower of flat and heaped, and a positive binding is a gain.", "known_errors": "This method missed our own marks against measurements. In r²SCAN+rVV10, dimers' binding on metals had a median error of 47% (0.09 eV; always guessing the measured median gives 34%), too strong in 6 of 14, with the right sign in 10 of 11 changes over 0.1 eV. Lone atoms' binding, nearly all on metals, had a median error of 26% (0.53 eV; always guessing the measured median gives 15%), too strong in 21 of 26, with the right sign in 48 of 62 changes over 0.1 eV. Whether the flat cluster of six is the lower gave the observed wetting in 50 of 59 pairs, and wrongly said 'wets' in 9 and 'does not wet' in 0, while guessing that metals alone are wetted gets 50. No nitride, silica or passivated face was among these. A search of twice the effort from another seed, on 25 random pairs of this sort, ended over 0.1 eV lower for 8 of 129 structures and as much higher for 1 (by at most 1.2 eV, or 11% of that one's binding against free atoms). It found 6 forms that the first hadn't, and missed 3. With a denser mesh (and a metal one layer thicker) or a wider sheet, the binding per atom of 12 clusters of four against free atoms moved by at most 0.09 eV (2%). Heaped less flat moved by at most 0.11 eV (10% of its mean size), but for one case whose new search missed the lowest heap, by 2.0 eV.", "energies_eV": {"heaped less flat, for the whole cluster (positive if flat is lower)": {"r²SCAN+rVV10": 1.36, "RPBE": 1.12, "PBEsol": 1.26}, "binding per atom, against lone adatoms": {"r²SCAN+rVV10": 0.02, "RPBE": -0.04, "PBEsol": 0.04}, "binding of the last atom, against a lone adatom": {"r²SCAN+rVV10": 0.04, "RPBE": -0.04, "PBEsol": 0.08}, "energy per atom over the bulk metal": {"r²SCAN+rVV10": -0.31, "RPBE": -0.54, "PBEsol": -0.31}, "binding per atom, against free atoms": {"r²SCAN+rVV10": 3.48, "RPBE": 2.55, "PBEsol": 3.4}, "binding against two clusters, of 2 and 2 atoms": {"r²SCAN+rVV10": 0.08, "RPBE": -0.03, "PBEsol": 0.12}}, "agreement_on_the_sign": {"heaped less flat, for the whole cluster (positive if flat is lower)": "all 3 methods agree", "binding per atom, against lone adatoms": "too close to tell, as a value is within 0.04 eV of zero"}, "structures_in_r²SCAN+rVV10": {"surface_cell_ang": [[11.41, -8.07], [7.61, 10.76]], "flat": {"shape": "a line", "raised_atoms": 0, "distances_between_neighbours_ang": [2.88, 2.91, 2.91], "each_atom's_nearest_in_the_slab_ang": ["Ta 2.76, Ta 2.76, Ta 3.09, Ta 3.13", "Ta 2.77, Ta 2.78, Ta 3.13, Ta 3.14", "Ta 2.77, Ta 2.78, Ta 3.13, Ta 3.14", "Ta 2.76, Ta 2.76, Ta 3.09, Ta 3.13"], "heights_over_the_clean_slab's_highest_atom_but_H_ang": [2.16, 2.2, 2.2, 2.16], "largest_move_of_a_slab_atom_but_H_ang": 0.14, "bader_charge_e": -1.61, "atoms'_Hirshfeld_moments_muB": [0.0, 0.0, 0.0, 0.0], "moment_of_the_cell_muB": 0.0, "work_function_eV": 4.37, "binding_within_the_cluster_lifted_off_and_frozen_eV": 3.58, "binding_of_that_frozen_cluster_to_the_slab_eV": 10.34, "distance_to_its_periodic_image_ang": 8.5, "atoms_from_its_middle_ang": ["Ag -1.44 4.10 -0.02", "Ag -0.49 1.35 0.02", "Ag 0.49 -1.35 0.02", "Ag 1.44 -4.10 -0.02"], "nearest_slab_atoms_ang": ["Ta -0.44 5.49 -2.18", "Ta 0.44 -5.49 -2.18", "Ta -2.41 2.59 -2.12", "Ta 2.41 -2.59 -2.12", "Ta 1.44 0.13 -2.12", "Ta -1.44 -0.13 -2.12", "Ta 0.48 2.82 -2.13", "Ta -0.48 -2.82 -2.13", "Ta 3.31 -5.36 -2.14", "Ta -3.31 5.36 -2.14"]}, "heaped": {"shape": "three-dimensional", "raised_atoms": 1, "distances_between_neighbours_ang": [2.73, 2.75, 2.75, 2.97, 2.97, 3.23], "each_atom's_nearest_in_the_slab_ang": ["Ta 2.74, Ta 2.83, Ta 3.10", "Ta 2.79, Ta 2.79, Ta 3.07", "Ta 2.74, Ta 2.83, Ta 3.10", "Ta 4.35"], "heights_over_the_clean_slab's_highest_atom_but_H_ang": [2.22, 2.21, 2.22, 4.31], "largest_move_of_a_slab_atom_but_H_ang": 0.09, "bader_charge_e": -1.2, "atoms'_Hirshfeld_moments_muB": [0.0, 0.0, 0.0, 0.0], "moment_of_the_cell_muB": 0.0, "work_function_eV": 4.54, "binding_within_the_cluster_lifted_off_and_frozen_eV": 4.04, "binding_of_that_frozen_cluster_to_the_slab_eV": 8.53, "distance_to_its_periodic_image_ang": 9.9, "atoms_from_its_middle_ang": ["Ag 1.59 0.85 -0.52", "Ag -1.37 0.97 -0.53", "Ag -0.27 -1.79 -0.52", "Ag 0.05 -0.03 1.57"], "nearest_slab_atoms_ang": ["Ta 0.57 -0.40 -2.73", "Ta -0.31 2.34 -2.72", "Ta -2.31 -0.49 -2.72", "Ta 2.55 2.31 -2.74", "Ta -1.33 -3.17 -2.74", "Ta -3.16 2.23 -2.69", "Ta 3.42 -0.39 -2.70", "Ta 1.51 -3.09 -2.70"]}}, "lone_adatom": {"binding_against_the_free_atom_eV": {"r²SCAN+rVV10": 3.46, "RPBE": 2.59, "PBEsol": 3.35}, "in_r²SCAN+rVV10": {"each_atom's_nearest_in_the_slab_ang": ["Ta 2.75, Ta 2.75, Ta 3.11, Ta 3.11"], "heights_over_the_clean_slab's_highest_atom_but_H_ang": [2.14], "largest_move_of_a_slab_atom_but_H_ang": 0.09, "bader_charge_e": -0.41, "atoms'_Hirshfeld_moments_muB": [0.0], "moment_of_the_cell_muB": 0.0, "work_function_eV": 4.77}}, "free_atom's_unpaired_electrons": {"r²SCAN+rVV10": 1.0, "RPBE": 1.0, "PBEsol": 1.0}, "bulk_metal_cohesive_energy_eV": {"r²SCAN+rVV10": 3.17, "RPBE": 2.02, "PBEsol": 3.09}, "clean_slab_in_r²SCAN+rVV10": {"work_function_eV": 4.99}, "other_runs": "Those of the lone adatom, the clean slab and the other references are in this pair's record of two atoms, and each smaller cluster's in its own.", "run_times": ["search for a cluster's structures on the learned potential PET-MAD-S v1.6.0 (100 atoms): 316 s on 8 vCPUs (AMD EPYC).", "search for a cluster's structures on the learned potential PET-OMat-S v1.0.0 (100 atoms): 235 s on 8 vCPUs (AMD EPYC).", "r²SCAN+rVV10 points of a first look at a cluster (first steps chosen on PET-MAD-S v1.6.0, corrected to them), in the DFT code, 5 runs (100 atoms): 332 to 632 s each on 8 vCPUs (AMD EPYC, Intel Xeon).", "r²SCAN+rVV10 points of a first look at a cluster (first steps chosen on PET-OMat-S v1.0.0, corrected to them), in the DFT code, 7 runs (100 atoms): 338 to 594 s each on 8 vCPUs (AMD EPYC, Intel Xeon).", "r²SCAN+rVV10 points that relax a cluster, with the search for lower states (first steps chosen on PET-MAD-S v1.6.0, corrected to them), in the DFT code, 2 runs (100 atoms): 801 to 1,892 s each on 32 vCPUs (AMD EPYC, Intel Xeon).", "RPBE points that relax a cluster, with the search for lower states (first steps chosen on PET-MAD-S v1.6.0, corrected to them), in the DFT code, 2 runs (100 atoms): 346 to 425 s each on 32 vCPUs (AMD EPYC).", "PBEsol points that relax a cluster, with the search for lower states (first steps chosen on PET-MAD-S v1.6.0, corrected to them), in the DFT code, 2 runs (100 atoms): 283 to 578 s each on 32 vCPUs (AMD EPYC, Intel Xeon).", "r²SCAN+rVV10 single points of a cluster lifted off its slab, with the search for lower states, in the DFT code, 2 runs (4 atoms): 55 to 81 s each on 8 vCPUs (AMD EPYC)."]}